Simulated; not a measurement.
{"series": "Mg clusters on α-cristobalite SiO₂(101) with 4.9 single silanols per nm²", "what_changes": "the number of atoms", "about": "These values are gathered from the members' own records, and the series may have further members that aren't given here. A pair of members is compared in the methods that have both. The methods disagree on it if two put it in opposite orders, each by more than any stated margin, and it's otherwise too close to tell if one is within that margin. Signs are counted likewise. A percentage is null where the mean size is within the margin. Agreement between methods doesn't show that they're right.", "quantities": [{"quantity": "heaped less flat, for the whole cluster (positive if flat is lower), in eV", "methods_and_checks": ["Slab DFT in our DFT code, on the lowest flat and heaped clusters that a search with learned potentials and DFT found. Each semilocal method relaxed those, and any hybrid's or VASP's values are single points. A positive binding is a gain. One that breaks or much stretches a bond of the slab counts as reacted, and is used only where no other was found, or where most clusters react. A cluster is heaped if an atom sits on top of others, or stands over 1.2 Å above one and clearly further from the slab, so an upright one counts. Any other is called flat, and can be tilted, puckered or even three-dimensional. Either may be a saddle. This method missed our own marks against measurements. In r²SCAN+rVV10, dimers' binding on metals had a median error of 47% (0.09 eV; always guessing the measured median gives 34%), too strong in 6 of 14, with the right sign in 10 of 11 changes over 0.1 eV. Lone atoms' binding, nearly all on metals, had a median error of 26% (0.53 eV; always guessing the measured median gives 15%), too strong in 21 of 26, with the right sign in 48 of 62 changes over 0.1 eV. Whether the flat cluster of six is the lower gave the observed wetting in 50 of 59 pairs, and wrongly said 'wets' in 9 and 'does not wet' in 0, while guessing that metals alone are wetted gets 50. No nitride, silica or passivated face was among these. The search can miss a form's lowest cluster, and the slab, its mesh or a sheet's cell can be too small. A search of twice the effort from another seed, on 25 random pairs whose surface mostly stays intact, ended over 0.1 eV lower for 8 of 129 structures and as much higher for 1 (by at most 1.2 eV, or 11% of that one's binding against free atoms). It found 6 forms that the first hadn't, and missed 3. With a denser mesh (and a metal one layer thicker) or a wider sheet, the binding per atom of 12 clusters of four against free atoms moved by at most 0.09 eV (2%). Heaped less flat moved by at most 0.11 eV (10% of its mean size), but for one case whose new search missed the lowest heap, by 2.0 eV."], "members": [{"member": "2 atoms", "note": "Its own record lists doubts.", "r²SCAN+rVV10": 0.08, "PBEsol": 0.05, "rev-vdW-DF2": 0.09, "HSE06+D3(BJ)": 0.24}, {"member": "3 atoms", "note": "Its own record lists doubts.", "r²SCAN+rVV10": 0.1, "PBEsol": 0.05, "rev-vdW-DF2": 0.13}, {"member": "4 atoms", "note": "Its own record lists doubts.", "r²SCAN+rVV10": -0.75, "PBEsol": -0.84, "rev-vdW-DF2": -0.52, "HSE06+D3(BJ)": -0.62}, {"member": "5 atoms", "note": "Its own record lists doubts.", "r²SCAN+rVV10": -0.84, "PBEsol": -0.82, "rev-vdW-DF2": -0.57}, {"member": "6 atoms", "note": "Its flat form's atoms differ in height by 0.8 Å, so that form isn't a level layer. Its own record lists doubts.", "r²SCAN+rVV10": -0.86, "PBEsol": -0.73, "rev-vdW-DF2": -0.61, "HSE06+D3(BJ)": -0.75}], "agreement": {"margin": 0.05, "all methods": {"on_each_member's_sign": {"agree": 3, "disagree": 0, "too_close_to_tell": 2}, "on_each_pair's_order": {"agree": 6, "disagree": 1, "too_close_to_tell": 3}}, "PBEsol against r²SCAN+rVV10": {"on_each_member's_sign": {"agree": 3, "disagree": 0, "too_close_to_tell": 2}, "on_each_pair's_order": {"agree": 6, "disagree": 1, "too_close_to_tell": 3}, "mean_difference": -0.004, "mean_absolute_difference_as_percent_of_the_mean_size": 12.2, "mean_absolute_difference_in_changes_between_members_as_percent_of_their_mean_size": 18.0}, "rev-vdW-DF2 against r²SCAN+rVV10": {"on_each_member's_sign": {"agree": 5, "disagree": 0}, "on_each_pair's_order": {"agree": 7, "disagree": 0, "too_close_to_tell": 3}, "mean_difference": 0.158, "mean_absolute_difference_as_percent_of_the_mean_size": 30.0, "mean_absolute_difference_in_changes_between_members_as_percent_of_their_mean_size": 26.1}, "HSE06+D3(BJ) against r²SCAN+rVV10": {"on_each_member's_sign": {"agree": 3, "disagree": 0}, "on_each_pair's_order": {"agree": 3, "disagree": 0}, "mean_difference": 0.133, "mean_absolute_difference_as_percent_of_the_mean_size": 23.7, "mean_absolute_difference_in_changes_between_members_as_percent_of_their_mean_size": 5.3}}}, {"quantity": "binding of the last atom, against a lone adatom, in eV", "methods_and_checks": ["Slab DFT in our DFT code, on the lowest flat and heaped clusters that a search with learned potentials and DFT found. Each semilocal method relaxed those, and any hybrid's or VASP's values are single points. A positive binding is a gain. One that breaks or much stretches a bond of the slab counts as reacted, and is used only where no other was found, or where most clusters react. A cluster is heaped if an atom sits on top of others, or stands over 1.2 Å above one and clearly further from the slab, so an upright one counts. Any other is called flat, and can be tilted, puckered or even three-dimensional. Either may be a saddle. This method missed our own marks against measurements. In r²SCAN+rVV10, dimers' binding on metals had a median error of 47% (0.09 eV; always guessing the measured median gives 34%), too strong in 6 of 14, with the right sign in 10 of 11 changes over 0.1 eV. Lone atoms' binding, nearly all on metals, had a median error of 26% (0.53 eV; always guessing the measured median gives 15%), too strong in 21 of 26, with the right sign in 48 of 62 changes over 0.1 eV. Whether the flat cluster of six is the lower gave the observed wetting in 50 of 59 pairs, and wrongly said 'wets' in 9 and 'does not wet' in 0, while guessing that metals alone are wetted gets 50. No nitride, silica or passivated face was among these. The search can miss a form's lowest cluster, and the slab, its mesh or a sheet's cell can be too small. A search of twice the effort from another seed, on 25 random pairs whose surface mostly stays intact, ended over 0.1 eV lower for 8 of 129 structures and as much higher for 1 (by at most 1.2 eV, or 11% of that one's binding against free atoms). It found 6 forms that the first hadn't, and missed 3. With a denser mesh (and a metal one layer thicker) or a wider sheet, the binding per atom of 12 clusters of four against free atoms moved by at most 0.09 eV (2%). Heaped less flat moved by at most 0.11 eV (10% of its mean size), but for one case whose new search missed the lowest heap, by 2.0 eV."], "members": [{"member": "2 atoms", "note": "Its own record lists doubts.", "r²SCAN+rVV10": 0.2, "PBEsol": 0.14, "rev-vdW-DF2": 0.1, "HSE06+D3(BJ)": 0.12}, {"member": "3 atoms", "note": "Its own record lists doubts.", "r²SCAN+rVV10": 0.58, "PBEsol": 0.46, "rev-vdW-DF2": 0.32}, {"member": "4 atoms", "note": "Its own record lists doubts.", "r²SCAN+rVV10": 1.17, "PBEsol": 1.22, "rev-vdW-DF2": 0.71}, {"member": "5 atoms", "note": "Its own record lists doubts.", "r²SCAN+rVV10": 0.67, "PBEsol": 0.56, "rev-vdW-DF2": 0.41}, {"member": "6 atoms", "note": "Its flat form's atoms differ in height by 0.8 Å, so that form isn't a level layer. Its own record lists doubts.", "r²SCAN+rVV10": 0.58, "PBEsol": 0.45, "rev-vdW-DF2": 0.33}], "agreement": {"margin": 0.05, "all methods": {"on_each_member's_sign": {"agree": 5, "disagree": 0}, "on_each_pair's_order": {"agree": 9, "disagree": 0, "too_close_to_tell": 1}}, "PBEsol against r²SCAN+rVV10": {"on_each_member's_sign": {"agree": 5, "disagree": 0}, "on_each_pair's_order": {"agree": 9, "disagree": 0, "too_close_to_tell": 1}, "mean_difference": -0.074, "mean_absolute_difference_as_percent_of_the_mean_size": 14.7, "mean_absolute_difference_in_changes_between_members_as_percent_of_their_mean_size": 20.7}, "rev-vdW-DF2 against r²SCAN+rVV10": {"on_each_member's_sign": {"agree": 5, "disagree": 0}, "on_each_pair's_order": {"agree": 9, "disagree": 0, "too_close_to_tell": 1}, "mean_difference": -0.266, "mean_absolute_difference_as_percent_of_the_mean_size": 41.6, "mean_absolute_difference_in_changes_between_members_as_percent_of_their_mean_size": 36.0}}}, {"quantity": "energy per atom over the bulk metal, in eV", "methods_and_checks": ["Slab DFT in our DFT code, on the lowest flat and heaped clusters that a search with learned potentials and DFT found. Each semilocal method relaxed those, and any hybrid's or VASP's values are single points. A positive binding is a gain. One that breaks or much stretches a bond of the slab counts as reacted, and is used only where no other was found, or where most clusters react. A cluster is heaped if an atom sits on top of others, or stands over 1.2 Å above one and clearly further from the slab, so an upright one counts. Any other is called flat, and can be tilted, puckered or even three-dimensional. Either may be a saddle. This method missed our own marks against measurements. In r²SCAN+rVV10, dimers' binding on metals had a median error of 47% (0.09 eV; always guessing the measured median gives 34%), too strong in 6 of 14, with the right sign in 10 of 11 changes over 0.1 eV. Lone atoms' binding, nearly all on metals, had a median error of 26% (0.53 eV; always guessing the measured median gives 15%), too strong in 21 of 26, with the right sign in 48 of 62 changes over 0.1 eV. Whether the flat cluster of six is the lower gave the observed wetting in 50 of 59 pairs, and wrongly said 'wets' in 9 and 'does not wet' in 0, while guessing that metals alone are wetted gets 50. No nitride, silica or passivated face was among these. The search can miss a form's lowest cluster, and the slab, its mesh or a sheet's cell can be too small. A search of twice the effort from another seed, on 25 random pairs whose surface mostly stays intact, ended over 0.1 eV lower for 8 of 129 structures and as much higher for 1 (by at most 1.2 eV, or 11% of that one's binding against free atoms). It found 6 forms that the first hadn't, and missed 3. With a denser mesh (and a metal one layer thicker) or a wider sheet, the binding per atom of 12 clusters of four against free atoms moved by at most 0.09 eV (2%). Heaped less flat moved by at most 0.11 eV (10% of its mean size), but for one case whose new search missed the lowest heap, by 2.0 eV."], "members": [{"member": "2 atoms", "note": "Its own record lists doubts.", "r²SCAN+rVV10": 1.52, "PBEsol": 1.46, "rev-vdW-DF2": 1.16}, {"member": "3 atoms", "note": "Its own record lists doubts.", "r²SCAN+rVV10": 1.36, "PBEsol": 1.33, "rev-vdW-DF2": 1.07}, {"member": "4 atoms", "note": "Its own record lists doubts.", "r²SCAN+rVV10": 1.14, "PBEsol": 1.07, "rev-vdW-DF2": 0.92}, {"member": "5 atoms", "note": "Its own record lists doubts.", "r²SCAN+rVV10": 1.1, "PBEsol": 1.05, "rev-vdW-DF2": 0.9}, {"member": "6 atoms", "note": "Its flat form's atoms differ in height by 0.8 Å, so that form isn't a level layer. Its own record lists doubts.", "r²SCAN+rVV10": 1.09, "PBEsol": 1.06, "rev-vdW-DF2": 0.89}], "agreement": {"margin": 0.04, "all methods": {"on_each_member's_sign": {"agree": 5, "disagree": 0}, "on_each_pair's_order": {"agree": 7, "disagree": 0, "too_close_to_tell": 3}}, "PBEsol against r²SCAN+rVV10": {"on_each_member's_sign": {"agree": 5, "disagree": 0}, "on_each_pair's_order": {"agree": 7, "disagree": 0, "too_close_to_tell": 3}, "mean_difference": -0.048, "mean_absolute_difference_as_percent_of_the_mean_size": 3.9, "mean_absolute_difference_in_changes_between_members_as_percent_of_their_mean_size": 9.8}, "rev-vdW-DF2 against r²SCAN+rVV10": {"on_each_member's_sign": {"agree": 5, "disagree": 0}, "on_each_pair's_order": {"agree": 7, "disagree": 0, "too_close_to_tell": 3}, "mean_difference": -0.254, "mean_absolute_difference_as_percent_of_the_mean_size": 20.5, "mean_absolute_difference_in_changes_between_members_as_percent_of_their_mean_size": 36.6}}}]}